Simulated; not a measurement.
{"formula": "Sr7NbSi2N9", "space_group": "P2_1/m", "property": "Bader charges", "method": {"name": "r²SCAN, with Bader's analysis of the density", "program": "our DFT code", "known_error": "In our tests on over 100 crystals, our DFT code's and VASP's mean charges of an element differed by 0.01 e in the median, and by about 0.3 e at most, in perchlorates, where our DFT code's match a calculation with all the electrons."}, "notes": ["Sites are numbered by element in the order of the structure's list, and are given only where an element's atoms differ by 0.05 e or more.", "A Bader charge is not an oxidation state: in a salt it's usually smaller, and in an alloy it also counts how the atoms share the space.", "Our own script averages the atoms' charges, and gives any maximum of the density on a bond between two like atoms of a non-metal or metalloid to those atoms.", "The remaining notes are on the crystal's structure and ground state.", "The gap in r²SCAN is typically 20 to 30% too narrow, by our tests."], "values": {"mean_charges_e": {"Sr": 1.47, "Nb": 2.23, "Si": 3.07, "N": -2.07}, "charges_of_unlike_sites_e": {"Sr1": 1.41, "Sr2": 1.48, "Sr3": 1.47, "Sr4": 1.48, "N1": -2.32, "N2": -1.7, "N3": -2.32, "N4": -1.8, "N5": -2.19, "N6": -2.15}, "mean_basin_volumes_Å3": {"Sr": 17.8, "Nb": 12.3, "Si": 3.6, "N": 18.6}}, "structure": {"cell": {"a": 6.382, "b": 10.314, "c": 9.473, "beta": 90.46}, "sites": [["Sr", "2e", 0.1007, 0.25, 0.205], ["Sr", "4f", 0.0721, 0.5824, 0.1676], ["Sr", "4f", 0.2486, 0.0796, 0.5068], ["Sr", "4f", 0.431, 0.5521, 0.8312], ["Nb", "2e", 0.7163, 0.25, 0.438], ["Si", "2e", 0.3265, 0.25, 0.9334], ["Si", "2e", 0.5402, 0.25, 0.7193], ["N", "2e", 0.2608, 0.25, 0.7461], ["N", "2e", 0.4577, 0.25, 0.3376], ["N", "2e", 0.6067, 0.25, 0.9045], ["N", "4f", 0.1257, 0.605, 0.6521], ["N", "4f", 0.2357, 0.1066, 0.0127], ["N", "4f", 0.3682, 0.616, 0.3709]], "relaxed_in": "r²SCAN", "starting_structure": "a guess, made by putting other elements into another crystal's structure, and relaxing or resizing it with learned potentials"}, "ground_state": {"method": "r²SCAN", "program": "our DFT code", "energy_above_hull_meV_per_atom": 0, "magnetic_order": "none"}, "run_times": {"this_property": ["Our DFT code, r²SCAN single point with Bader charges (38 atoms, 60 k-points): 27 s on 16 vCPUs (AMD EPYC)."]}}